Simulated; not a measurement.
{"formula": "Zr3Au4Ge2", "space_group": "P-62m", "property": "Bader charges", "method": {"name": "r²SCAN, with Bader's analysis of the density", "program": "our DFT code", "known_error": "In our tests on over 100 crystals, our DFT code's and VASP's mean charges of an element differed by 0.01 e in the median, and by about 0.3 e at most, in perchlorates, where our DFT code's match a calculation with all the electrons."}, "notes": ["Sites are numbered by element in the order of the structure's list, and are given only where an element's atoms differ by 0.05 e or more.", "A Bader charge is not an oxidation state: in a salt it's usually smaller, and in an alloy it also counts how the atoms share the space.", "Our own script averages the atoms' charges, and gives any maximum of the density on a bond between two like atoms of a non-metal or metalloid to those atoms.", "Electrons between the atoms, as in an electride, count as an atom's unless the density has a maximum there.", "The values leave out spin–orbit coupling."], "values": {"mean_charges_e": {"Zr": 1.68, "Au": -0.88, "Ge": -0.76}, "charges_of_unlike_sites_e": {"Au1": -0.73, "Au2": -0.93}, "mean_basin_volumes_Å3": {"Zr": 14.6, "Au": 21.3, "Ge": 19.2}}, "structure": {"cell": {"a": 6.981, "c": 3.963}, "sites": [["Zr", "3f", 0.4052, 0, 0], ["Au", "1a", 0, 0, 0], ["Au", "3g", 0.7247, 0, 0.5], ["Ge", "2d", "1/3", "2/3", 0.5]], "relaxed_in": "r²SCAN", "starting_structure": "a guess, made by putting other elements into another crystal's structure, and relaxing or resizing it with learned potentials"}, "ground_state": {"method": "r²SCAN", "program": "our DFT code", "energy_above_hull_meV_per_atom": 44, "magnetic_order": "none"}, "run_times": {"this_property": ["Our DFT code, r²SCAN single point with Bader charges (9 atoms, 637 k-points): 33 s on 4 vCPUs (AMD EPYC)."]}}